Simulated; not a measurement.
{"series": "Pairs of C on a site of B with a defect on a site of B in zinc-blende BN, at the charge +1", "what_changes": "the partner", "about": "These values are gathered from the members' own records, and the series may have further members that aren't given here. A pair of members is compared in the methods that have both. The methods disagree on it if two put it in opposite orders, each by more than any stated margin, and it's otherwise too close to tell if one is within that margin. Signs are counted likewise. A percentage is null where the mean size is within the margin. Agreement between methods doesn't show that they're right.", "quantities": [{"quantity": "the relaxation volume with the Fermi level tied to the conduction band's edge, in Å³", "methods_and_checks": ["Plane-wave PAW DFT, from supercells' stresses, with each method on its own lattice. Against measurements, and as a share of their mean size, HSE06 missed the volumes of 12 dopants in Si, Ge, GaAs and diamond by 20% on average, the pressure shifts of 16 levels in Si, Ge, GaAs and InP by 19%, and the traceless dipoles of 6 defects in Si and diamond by 26%, with every clear sign right. Most of those levels' shifts are largely the band's own. No other host was checked, and so no oxide or nitride."], "members": [{"member": "C on a site of B", "HSE06": 0.4, "DD-r²SCAN": 0.5, "r²SCAN": 0.6}, {"member": "Mg on a site of B", "HSE06": 9.0, "DD-r²SCAN": 9.0, "r²SCAN": 9.2}], "agreement": {"margin": 0.7, "all methods": {"on_each_member's_sign": {"agree": 1, "disagree": 0, "too_close_to_tell": 1}, "on_each_pair's_order": {"agree": 1, "disagree": 0}}, "DD-r²SCAN against HSE06": {"on_each_member's_sign": {"agree": 1, "disagree": 0, "too_close_to_tell": 1}, "on_each_pair's_order": {"agree": 1, "disagree": 0}, "mean_difference": 0.05, "mean_absolute_difference_as_percent_of_the_mean_size": 1.1, "mean_absolute_difference_in_changes_between_members_as_percent_of_their_mean_size": 1.2}, "r²SCAN against HSE06": {"on_each_member's_sign": {"agree": 1, "disagree": 0, "too_close_to_tell": 1}, "on_each_pair's_order": {"agree": 1, "disagree": 0}, "mean_difference": 0.2, "mean_absolute_difference_as_percent_of_the_mean_size": 4.3, "mean_absolute_difference_in_changes_between_members_as_percent_of_their_mean_size": 0.0}}}]}